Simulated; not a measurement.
{"property": "nucleation of a metal on a surface: a small cluster", "metal": "Co", "atoms": 2, "substrate": "chlorinated monoclinic HfO₂(-111), with 2.3 terminal Cl and 6.9 bridging Cl per nm²", "series": ["Co clusters on chlorinated monoclinic HfO₂(-111), with 2.3 terminal Cl and 6.9 bridging Cl per nm², by the number of atoms", "Clusters of 2 atoms on chlorinated monoclinic HfO₂(-111), with 2.3 terminal Cl and 6.9 bridging Cl per nm², by the metal", "Clusters of 2 Co atoms, by the substrate"], "slab": "The slab was cut from the bulk crystal, with 3 trilayers, of which the lowest is held. Some of the top layer's O were each exchanged for two Cl, at places that were sought with the learned potential PET-MAD and ranked in r²SCAN+rVV10. Its back has the same ending, which is held too. Its cell has 120 atoms. Its Cl are crowded, as close as about 3 Å, so a metal that takes one off also releases strain.", "method": "Plane-wave PAW DFT, with a dipole correction, a 2×2 k-mesh and 0.03 eV of Gaussian smearing, from which the energies are extrapolated to none. r²SCAN+rVV10 (cutoff 570 eV) chose the structures. PBEsol (510 eV) and rev-vdW-DF2 (510 eV) relaxed those again wherever they give a value, with no wider search. All are on r²SCAN+rVV10's lattice. HSE06+D3(BJ) (510 eV) gives single points on r²SCAN+rVV10's structures. In the DFT code each final energy had a search for lower electronic states with collinear spins, which doesn't try every magnetic order. There is no spin–orbit, zero-point or thermal term, and no vibrations were calculated. The free atom is in each method's lowest state, which needn't be the real atom's.", "search": "The learned potentials PET-MAD-S v1.6.0 and PET-OMat-S v1.0.0 (with D3) and a third one relaxed 430 random, grown and altered starts, and any that split or came within 4.3 Å of its periodic image was dropped. r²SCAN+rVV10 at 450 eV on a 1×1 k-mesh shifted off Γ began to relax 8 of their low structures, and went on with 2, of which 1 had the full settings. A potential also chose some of the relaxations' steps, but every structure here ends on DFT's own forces (at most 0.06 eV/Å, or 0.08 in the other relaxed methods).", "definitions": "On the learned potentials most of this metal's clusters break bonds of this surface, so flat and heaped ones aren't compared. The energies are of the lowest structure that was met by relaxing clusters onto the surface, and include any reaction, so the binding against free atoms is only a lower bound. A positive binding is a gain.", "known_errors": "This method missed our own marks against measurements. In r²SCAN+rVV10, dimers' binding on metals had a median error of 47% (0.09 eV; always guessing the measured median gives 34%), too strong in 6 of 14, with the right sign in 10 of 11 changes over 0.1 eV. Lone atoms' binding, nearly all on metals, had a median error of 26% (0.53 eV; always guessing the measured median gives 15%), too strong in 21 of 26, with the right sign in 48 of 62 changes over 0.1 eV. Whether the flat cluster of six is the lower gave the observed wetting in 50 of 59 pairs, and wrongly said 'wets' in 9 and 'does not wet' in 0, while guessing that metals alone are wetted gets 50. No nitride, silica or passivated face was among these. A search of twice the effort from another seed, on 5 random pairs of this sort, ended over 0.1 eV lower for 3 of 10 structures and as much higher for 1 (by at most 0.6 eV, or 4% of that one's binding against free atoms).", "doubts": ["Some of these results are doubtful; see the notes after them."], "energies_eV": {"energy per atom over the bulk metal": {"r²SCAN+rVV10": 1.93, "PBEsol": 1.93, "rev-vdW-DF2": 1.92}, "binding per atom, against free atoms": {"r²SCAN+rVV10": 2.97, "PBEsol": 3.89, "rev-vdW-DF2": 3.25, "HSE06+D3(BJ)": 1.99}}, "structures_in_r²SCAN+rVV10": {"surface_cell_ang": [[11.87, 0.0], [-4.94, 11.03]], "lowest": {"shape": "a line", "distances_between_neighbours_ang": [2.38], "each_atom's_nearest_in_the_slab_ang": ["O 2.00, Cl 2.19", "O 2.00, Cl 2.19"], "heights_over_the_clean_slab's_highest_atom_but_H_ang": [-0.51, -0.47], "slab_bonds_parted": {"Cl–Hf": 2}, "largest_move_of_a_slab_atom_but_H_ang": 1.74, "bader_charge_e": 0.63, "atoms'_Hirshfeld_moments_muB": [1.0, 1.5], "moment_of_the_cell_muB": 2.0, "highest_filled_and_lowest_empty_level_on_the_mesh_from_the_vacuum_eV": [-5.55, -4.42], "binding_within_the_cluster_lifted_off_and_frozen_eV": 1.9, "binding_of_that_frozen_cluster_to_the_slab_eV": 4.04, "distance_to_its_periodic_image_ang": 9.8, "atoms_from_its_middle_ang": ["Co 0.16 -1.18 -0.02", "Co -0.16 1.18 0.02"], "nearest_slab_atoms_ang": ["O 0.73 1.91 -1.61", "O 0.80 -1.80 -1.81", "Cl -0.63 -0.12 1.73", "Cl 0.50 -3.40 0.60", "Hf 1.59 0.06 -1.63", "Cl -2.37 2.37 -0.15", "Hf -1.21 -1.33 -2.18", "Hf -1.18 1.92 -2.39", "Cl 0.92 3.76 0.50", "Cl -2.97 -1.91 -0.50", "Cl 3.40 -1.20 -0.21", "O -0.07 0.16 -3.07", "Hf 1.16 -3.75 -1.87"]}}, "states_in_HSE06+D3(BJ)": {"lowest": {"moment_of_the_cell_muB": 2.0, "highest_filled_and_lowest_empty_level_on_the_mesh_from_the_vacuum_eV": [-5.97, -4.16]}, "clean slab": {"band_edges_from_the_vacuum_on_a_2x2_mesh_through_Gamma_eV": [-8.44, -4.04]}}, "lone_adatom": {"in_r²SCAN+rVV10": {"each_atom's_nearest_in_the_slab_ang": ["O 2.04, Cl 2.20, Cl 2.28, Cl 2.28"], "heights_over_the_clean_slab's_highest_atom_but_H_ang": [-0.21], "slab_bonds_parted": {"Cl–Hf": 2}, "largest_move_of_a_slab_atom_but_H_ang": 1.53, "bader_charge_e": 0.78, "atoms'_Hirshfeld_moments_muB": [1.9], "moment_of_the_cell_muB": 1.0, "highest_filled_and_lowest_empty_level_on_the_mesh_from_the_vacuum_eV": [-5.51, -4.29]}}, "free_atom's_unpaired_electrons": {"r²SCAN+rVV10": 3.0, "PBEsol": 3.0, "rev-vdW-DF2": 3.0, "HSE06+D3(BJ)": 3.0}, "bulk_metal_cohesive_energy_eV": {"r²SCAN+rVV10": 4.89, "PBEsol": 5.82, "rev-vdW-DF2": 5.17}, "fcc_Co_over_the_hcp_that_is_the_reference_eV": {"r²SCAN+rVV10": -0.04, "PBEsol": 0.02, "rev-vdW-DF2": 0.02}, "clean_slab_in_r²SCAN+rVV10": {"band_edges_from_the_vacuum_on_a_2x2_mesh_through_Gamma_eV": [-7.85, -4.4]}, "notes_on_the_results": {"doubts": ["Where a surface reacts, a wider search often finds a lower lone adatom, and this one has had none. So no binding of a lone adatom, or against one, is given.", "On the learned potentials, bonds of the slab parted under 100% of the clusters of four that were let down on it. Such structures are many, so a lower one may well have been missed, for the lone adatom too.", "The program questioned the state or energy of the lone adatom in HSE06+D3(BJ) (dispersion_reference_change)."]}, "run_times": ["relaxations with a learned potential, and not DFT, 3 runs (121 to 122 atoms): 8 to 11 s each on one shared H100.", "search for a cluster's structures on the learned potential PET-MAD-S v1.6.0, 2 runs (121 to 122 atoms): 493 to 961 s each on 8 vCPUs (Intel Xeon).", "search for a cluster's structures on the learned potential PET-OMat-S v1.0.0, 2 runs (121 to 122 atoms): 437 to 888 s each on 8 vCPUs (AMD EPYC).", "r²SCAN+rVV10 points of a first look at a cluster, in the DFT code, 10 runs (121 to 122 atoms): 358 to 1,433 s each on 8 vCPUs (AMD EPYC, AMD EPYC 9755, Intel Xeon).", "r²SCAN+rVV10 points of a first look at a cluster (first steps chosen on PET-MAD-S v1.6.0, corrected to them), in the DFT code, 3 runs (121 to 122 atoms): 733 to 1,341 s each on 8 vCPUs (AMD EPYC 9755).", "r²SCAN+rVV10 points of a first look at a cluster (first steps chosen on PET-OMat-S v1.0.0, corrected to them), in the DFT code, 3 runs (121 to 122 atoms): 618 to 1,803 s each on 8 vCPUs (Intel Xeon).", "r²SCAN+rVV10 points that relax a cluster (first steps chosen on PET-MAD-S v1.6.0, corrected to them), in the DFT code (122 atoms): 981 s on 8 vCPUs (AMD EPYC 9755).", "r²SCAN+rVV10 points that relax a cluster (first steps chosen on PET-OMat-S v1.0.0, corrected to them), in the DFT code, 2 runs (121 to 122 atoms): 898 to 1,997 s each on 8 vCPUs (AMD EPYC 9755, Intel Xeon).", "r²SCAN+rVV10 points that relax a cluster, with the search for lower states (first steps chosen on PET-OMat-S v1.0.0, corrected to them), in the DFT code (122 atoms): 2,469 s on 16 vCPUs (Intel Xeon 6975P-C).", "PBEsol points that relax a cluster, with the search for lower states (first steps chosen on PET-OMat-S v1.0.0, corrected to them), in the DFT code (122 atoms): 4,275 s on 16 vCPUs (Intel Xeon).", "rev-vdW-DF2 points that relax a cluster, with the search for lower states (first steps chosen on PET-OMat-S v1.0.0, corrected to them), in the DFT code (122 atoms): 2,503 s on 16 vCPUs (Intel Xeon).", "HSE06+D3(BJ) single point of a cluster on its slab, with the search for lower states, in the DFT code, 2 runs (121 to 122 atoms): 177 to 244 s each on one H100.", "r²SCAN+rVV10 single points of a cluster lifted off its slab, with the search for lower states, in the DFT code (2 atoms): 662 s on 8 vCPUs (AMD EPYC 9755).", "r²SCAN+rVV10 relaxation of a clean slab (120 atoms): 645 s on 16 vCPUs (AMD EPYC 9R45).", "test of whether clusters break a slab's bonds, on the learned potential PET-MAD-S v1.6.0 (124 atoms): 481 s on 4 vCPUs (AMD EPYC).", "test of whether clusters break a slab's bonds, on the learned potential PET-OMat-S v1.0.0 (124 atoms): 455 s on 4 vCPUs (AMD EPYC).", "drawing of a cluster's random starts, 5 runs (121 to 123 atoms): 3 s each on 4 vCPUs (AMD EPYC).", "r²SCAN+rVV10 points that relax a cluster, in the DFT code, 3 runs (121 atoms): 234 to 307 s each on 8 vCPUs (AMD EPYC, AMD EPYC 9755, Intel Xeon).", "r²SCAN+rVV10 points that relax a cluster, with the search for lower states, in the DFT code, 2 runs (121 atoms): 1,897 to 2,772 s each on 16 vCPUs (AMD EPYC, Intel Xeon).", "PBEsol relaxation of a clean slab, 2 runs (120 atoms): 86 to 422 s each on 16 vCPUs (AMD EPYC, Intel Xeon).", "PBEsol points that relax a cluster, with the search for lower states, in the DFT code (121 atoms): 1,178 s on 16 vCPUs (Intel Xeon 6975P-C).", "rev-vdW-DF2 relaxation of a clean slab, 2 runs (120 atoms): 250 to 708 s each on 16 vCPUs (AMD EPYC 9755).", "rev-vdW-DF2 points that relax a cluster, with the search for lower states, in the DFT code (121 atoms): 962 s on 16 vCPUs (AMD EPYC).", "r²SCAN+rVV10 single point of a clean slab, with the search for lower states, in the DFT code (120 atoms): 1,278 s on 16 vCPUs (Intel Xeon).", "r²SCAN+rVV10 states of a free atom in the DFT code (1 atoms): 275 s on 8 vCPUs (AMD EPYC).", "r²SCAN+rVV10 relaxation of a bulk metal in the DFT code, 2 runs (1 to 2 atoms): 14 to 17 s each on 8 vCPUs (AMD EPYC).", "r²SCAN+rVV10 single point of a clean slab, for its band edges, in the DFT code (120 atoms): 28 s on 32 vCPUs (Intel Xeon).", "PBEsol single point of a clean slab, with the search for lower states, in the DFT code (120 atoms): 184 s on 16 vCPUs (AMD EPYC).", "PBEsol states of a free atom in the DFT code (1 atoms): 52 s on 8 vCPUs (AMD EPYC).", "PBEsol relaxation of a bulk metal in the DFT code, 2 runs (1 to 2 atoms): 7 to 13 s each on 8 vCPUs (AMD EPYC).", "rev-vdW-DF2 single point of a clean slab, with the search for lower states, in the DFT code (120 atoms): 477 s on 16 vCPUs (Intel Xeon).", "rev-vdW-DF2 states of a free atom in the DFT code (1 atoms): 67 s on 8 vCPUs (AMD EPYC).", "rev-vdW-DF2 relaxation of a bulk metal in the DFT code, 2 runs (1 to 2 atoms): 10 to 15 s each on 8 vCPUs (AMD EPYC).", "single point of the clean slab, with no result as it ran out of memory: 3,961 s on 32 vCPUs (AMD EPYC 9755).", "HSE06+D3(BJ) single point of a clean slab, with the search for lower states, in the DFT code (120 atoms): 4,946 s on 60 vCPUs (Intel Xeon).", "HSE06+D3(BJ) states of a free atom in the DFT code (1 atoms): 136 s on 8 vCPUs (AMD EPYC).", "HSE06+D3(BJ) single point of a clean slab, for its band edges, in the DFT code (120 atoms): 295 s on 32 vCPUs (AMD EPYC 9755)."]}